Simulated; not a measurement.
{"what": "One Ar atom of 50 eV hits Si(111), with one H on each top Si atom, along the normal, as an ion from a plasma would", "aimed_at": "point 1 of an evenly scattered sequence", "series": "Other records change one of the energy, the projectile, the angle, the aim and the surface.", "method": "Born–Oppenheimer dynamics on r²SCAN forces from plane-wave PAW DFT in VASP, at a cutoff of 400 eV, with the PAW files Si_GW, H_GW and Ar_GW, one k-point off Γ, Gaussian smearing of 0.08 eV and no dipole correction. Our script moved the atoms by velocity Verlet, with a varying time step. The slab was relaxed in r²SCAN, to forces of 0.02 eV/Å, and starts at rest, with no thermal or zero-point motion. The Ar arrives as a neutral atom with 50 eV far from the surface, and stands for an ion that has been neutralised on its way in. The atoms at the slab's back are on weak springs, with friction and a mass of at least 16 daltons, so that they take up the shock as a deep solid would. Atoms over 4.3 Å to the side of the first contact have a weaker friction, which takes up what would have spread sideways, unless the projectile has touched them or they're off their sites. Spin-polarised states are tried as atoms come loose. They're also tried every 70 steps while a bond is broken. From 414 fs on, up to 32 more trials come every four steps while a recoil of B, C, N, O, S, Se, Mo or W that has been torn from its bonds has no moment, or has come back with a high spin (when a lower one is tried), and up to 20 of them every ten steps while a bond is broken and there's no spin. A torn recoil counts as loose. If a trial's state is lower, and the atom or group that gains the moment is loose, that gets the difference back as motion, having been pulled back by too high a state. Otherwise the difference is lost. Whatever comes clear of the slab is taken out of the cell, and its energy is corrected for the rest of its way by calculating it and the slab apart. The run ends 60 fs after the last atom had 1 eV or was on its way out, or at a limit of time or steps. It goes on for up to 510 fs after the hardest collision while a halogen, or a projectile heavier than He, is driven in and most of the energy is potential, since it may then rebound. If a bond has changed, an atom other than H is over 2 Å from its place, or the slab has gained or lost an atom, it's then relaxed with its back held, which is a sudden quench.", "surface": "The slab was cut from the bulk crystal, with 3 bilayers and an H-capped back. The lowest bilayer and its H are held. For this impact it was thickened by 3.1 Å of its crystal. The cell is Si₇₂H₁₈, over 115 Å², and 13.2 Å thick. Here only 27 atoms count as its back, and the rest are free.", "known_errors": "This is one trajectory, and no yield or mean. The first collision changes smoothly with the aim and the energy, but what leaves and what damage stays can change wholly with a shift of a few tenths of an Å, as a real surface's vibrations would bring. The surface is undamaged, where one under a plasma is soon disordered. The electrons stay in their ground state, so an ion's neutralisation energy and any heating of the electrons are left out. Along the part of its path that lies no more than 1 Å outside the slab, Lindhard and Scharff's formula puts the projectile's loss to them at 2.9 eV (6% of its energy), which is only a rough guide for so slow an atom. The usual cells' sizes and frictions were tested with the learned potential NEP89 and a ZBL repulsion, on 780 impacts of Ar at 25 to 75 eV on 13 surfaces, against cells of about 800 to 1,500 atoms, which for the amorphous ones were wider but no deeper. The projectile's fate was the same in 97%, and the energy that it kept differed by a mean 0.4% of the impact's. Where either cell lost an atom off its top, both lost as many in about 70%. The counts of broken bonds differed by 28% of their mean. This sort of impact hasn't been checked against measurements.", "doubts": ["Some of these results are doubtful; see the notes after them."], "depths": "Depths count down from the host's top, which is the highest atom of its own elements in the slab at rest, outside any loose molecule, and are negative above that. Bonds are judged by distance.", "first_atoms_near_the_line_of_flight_in_r²SCAN": [{"atom": "H", "depth_Å": -1.5, "off_the_line_by_Å": 1.72, "bonded_to": "1 Si", "its_shortest_bond_Å": 1.5, "Bader_charge_e": -0.62}, {"atom": "Si", "depth_Å": 0.0, "off_the_line_by_Å": 1.72, "bonded_to": "3 Si and 1 H", "its_shortest_bond_Å": 1.5, "Bader_charge_e": 0.55}, {"atom": "Si", "depth_Å": 0.76, "off_the_line_by_Å": 1.74, "bonded_to": "4 Si", "its_shortest_bond_Å": 2.34}, {"atom": "Si", "depth_Å": 3.11, "off_the_line_by_Å": 1.74, "bonded_to": "4 Si", "its_shortest_bond_Å": 2.35}], "the_hardest_collision": {"about": "The step with the greatest force on the projectile, before anything had left. Its potential energy counts from the slab at rest and the projectile far away, and is a single point in each method on r²SCAN's structures. ", "fs": 48.7, "depth_Å": 2.67, "nearest_atom": "Si", "distance_Å": 1.42, "r²SCAN_force_eV_per_Å": 60.3, "the_projectile's_kinetic_energy_eV": 13.87, "potential_energy_eV": {"r²SCAN": 26.64, "r²SCAN+rVV10": 26.42, "PBEsol": 25.28, "RPBE": 27.14}, "the_methods'_spread": "1.86 eV, which is 4% of the impact's energy"}, "starting_structure": {"about": "36 atoms at and beneath the first contact, relaxed in r²SCAN. All places are in Cartesian Å, with x and y from the aim, and z from the host's top. The line of flight crosses x = y = 0 at z = 3.50.", "cell": [[5.766, 9.986, 0.0], [-11.531, 0.0, 0.0], [0.0, 0.0, 27.2]], "r²SCAN_gap_on_these_k-points_eV": 1.71, "atoms": ["H 1.33 1.10 1.50", "H -0.60 -2.23 1.50", "H -2.52 1.09 1.50", "H 3.25 -2.23 1.50", "H -0.60 4.42 1.50", "H -4.44 -2.23 1.50", "H 5.17 1.10 1.50", "Si 1.33 1.09 0.00", "Si -0.60 -2.23 0.00", "Si -2.52 1.09 0.00", "Si 3.25 -2.23 0.00", "Si -0.59 4.42 0.00", "Si -4.44 -2.23 0.00", "Si 5.17 1.09 0.00", "Si 3.25 4.42 0.00", "Si 1.33 -1.12 -0.76", "Si -0.59 2.21 -0.76", "Si -2.52 -1.12 -0.76", "Si 3.25 2.21 -0.76", "Si -0.59 -4.45 -0.76", "Si -4.44 2.21 -0.76", "Si 5.17 -1.12 -0.76", "Si 3.25 -4.45 -0.76", "Si 1.33 -1.12 -3.11", "Si -0.59 2.20 -3.11", "Si -2.52 -1.12 -3.11", "Si 3.25 2.20 -3.11", "Si -0.59 -4.45 -3.11", "Si -4.44 2.20 -3.11", "Si 3.25 -0.01 -3.90", "Si -2.52 3.32 -3.90", "Si -4.44 -0.01 -3.90", "Si -0.59 -0.01 -3.90", "Si 1.33 3.32 -3.90", "Si 1.33 -3.34 -3.90", "Si -2.52 -3.34 -3.90"]}, "notes_on_the_results": {"doubts": ["The run reached its limit of steps at 426 fs, while an atom was still fast or loose or might rebound, so more might yet have happened."]}, "run_times": ["r²SCAN relaxation in VASP (90 atoms): 266 s on 32 vCPUs (AMD EPYC).", "single points of a free atom or molecule in VASP, in several spin states (r²SCAN), 2 runs (1 atoms): 32 to 36 s each on 16 vCPUs (AMD EPYC, Intel Xeon).", "a leg of a r²SCAN trajectory in VASP, 4 runs (91 atoms): 807 to 7,404 s each on 32 vCPUs (AMD EPYC, Intel Xeon).", "single points in VASP (r²SCAN, r²SCAN+rVV10, PBEsol, RPBE), 2 runs (90 to 91 atoms): 161 to 169 s each on 32 vCPUs (AMD EPYC, Intel Xeon).", "single points of a free atom or molecule in VASP, in several spin states (r²SCAN, r²SCAN+rVV10, PBEsol, RPBE) (1 atoms): 54 s on 16 vCPUs (AMD EPYC).", "r²SCAN single point in VASP, with Bader's charges by critic2 (90 atoms): 190 s on 32 vCPUs (AMD EPYC)."]}